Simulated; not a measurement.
{"property": "ideal shear strength", "host": "Ni2Si", "host_structure": "Co2Si-type", "load": "shear on (0 1 0) along [1 0 0]", "series": ["Ideal strengths of Co2Si-type Ni2Si", "The ideal strength of Co2Si-type crystals in shear on (0 1 0) along [1 0 0]"], "definition": "The crystal's (0 1 0) planes, whose normal is z, are sheared evenly towards [1 0 0], which is x, with its atoms and the other five stresses relaxed. The ideal strength is the first peak of the true stress against the engineering strain, along a path that keeps the cell's periodicity and the symmetry that the load leaves. It is an upper bound for a crystal with no defects, and real ones usually fail far below it.", "method": "r²SCAN, PBEsol and RPBE each relaxed the crystal and followed its own path, in VASP 6.6.1 (a patched build), in a cell of 12 atoms with 768 k-points and Methfessel–Paxton smearing of 0.2 eV. All values are from plane waves to 600 eV and the PAW datasets Ni_sv_GW and Si. Stresses were corrected for the basis's Pulay stress. An optimiser of ours relaxed whatever the load's symmetry leaves free, until what was left should change the stress by about 1% or 0.02 GPa, though a point, even the peak, can be some 6% high where the crystal is about to give way. The highest point was then nudged, within that symmetry, and relaxed again more tightly. A fall of under 2% or 0.12 GPa isn't counted as a peak. The peak is the highest calculated point, so its strain can be off by half a step, and its stress can be about 2% low. The runs had no spin, and at the highest stress a start from parallel moments found no lower state. r²SCAN's path was tested near its highest stress, and further back if it was unstable there. The test took the phonons by finite displacements (Phonopy), at Γ alone, and long waves in every direction from the elastic constants under that stress. It misses instabilities at other wavevectors, and any that has healed by that strain. Wavevectors are in the conventional cell's reciprocal vectors. There is no spin–orbit coupling, zero-point motion or temperature.", "known_errors": "On the cases calculated so far, the main method missed its check against published measurements, most of them taken from abstracts or at second hand: a crystal's lowest limit in shear differed from the stress at an indenter's first pop-in by 38% (1.9 GPa) at the median of 22 crystals, and was the higher in 12, and the order was right in 83% of the pairs whose measurements differ by over 30%. In a sample of cases, a finer k-mesh with less smearing moved most peaks by under 1%, but several metals' by up to 7%. Where a curve pauses, the mesh can also decide whether that pause counts as the first peak, and so change the value severalfold. Single points in a second code, our DFT code, on the same structures gave most peak stresses within 2%, and all over 1 GPa within 6%. A metal's first slope is less certain than its peak. ", "peak_stress_GPa": {"r2SCAN": 6.95, "PBEsol": 6.45, "RPBE": 5.86}, "agreement": "The methods span 1.09 GPa, or 17% of their mean size.", "strain_at_the_peak_percent": {"r2SCAN": 13.1, "PBEsol": 19.7, "RPBE": 17.5}, "how_the_path_ends": {"r2SCAN, PBEsol and RPBE": "The stress passes through a smooth peak."}, "earlier_instability": "In r²SCAN no tested phonon or long wave is clearly unstable at a strain of 12.2%, where the stress is 98% of its highest.", "peak_stress_over_modulus_under_this_load_r2SCAN": 0.082, "unstrained_crystal": {"space_group": "Pnma (62)", "conventional_cell_to_which_the_indices_refer": {"r2SCAN": {"a_ang": 4.934, "b_ang": 3.696, "c_ang": 7.003}, "PBEsol": {"a_ang": 4.92, "b_ang": 3.702, "c_ang": 7.01}, "RPBE": {"a_ang": 5.073, "b_ang": 3.756, "c_ang": 7.118}}, "modulus_under_this_load_from_the_elastic_constants_r2SCAN_GPa": 84, "the_same_from_a_parabola_through_the_path's_first_three_points_r2SCAN_GPa": 83, "structure_r2SCAN": {"cell_ang": [[4.934, 0.0, 0.0], [0.0, 0.0, 3.696], [0.0, -7.003, 0.0]], "atoms_ang": ["Ni 0.211 -4.939 0.924", "Ni 2.256 -1.438 2.772", "Ni 4.723 -2.064 2.772", "Ni 2.679 -5.566 0.924", "Ni 0.840 -0.419 0.924", "Ni 1.627 -3.920 2.772", "Ni 4.094 -6.585 2.772", "Ni 3.307 -3.083 0.924", "Si 3.504 -0.803 0.924", "Si 3.898 -4.305 2.772", "Si 1.431 -6.200 2.772", "Si 1.037 -2.699 0.924"]}}, "path_r2SCAN": {"columns": ["strain_percent", "stress_GPa", "energy_meV_per_atom", "volume_change_percent", "strain_along_z_percent", "the_Ni–Ni_bond_that_stretches_most_ang"], "rows": ["0.0 | 0.0 | 0.0 | 0.0 | 0.0 | 2.634", "1.4 | 1.16 | 0.5 | 0.0 | 0.0 | 2.665", "3.5 | 2.91 | 3.4 | 0.0 | 0.2 | 2.715", "7.0 | 5.18 | 12.9 | 0.1 | 0.8 | 2.83", "10.5 | 6.66 | 26.8 | 0.3 | 1.7 | 2.967", "11.4 | 6.59 | 30.5 | 0.3 | 2.0 | 3.015", "12.2 | 6.8 | 34.3 | 0.4 | 2.2 | 3.053", "13.1 | 6.95 | 38.2 | 0.5 | 2.5 | 3.086", "14.0 | 6.79 | 42.1 | 0.5 | 2.8 | 3.136", "15.8 | 6.73 | 49.6 | 0.7 | 3.5 | 3.221", "17.5 | 6.34 | 57.0 | 0.8 | 4.4 | 3.319"]}, "tests_of_stability_r2SCAN": {"columns": ["strain_percent", "lowest_phonon", "stiffness_of_the_softest_long_wave_GPa"], "rows": ["12.2 | 2.53 THz at Γ | 16.7"]}, "path_PBEsol_strain_percent_and_stress_GPa": "0.0 0.0; 1.4 1.06; 3.5 2.55; 7.0 4.62; 10.5 5.84; 14.0 6.15; 17.5 6.32; 19.7 6.45; 21.0 6.39; 22.8 6.2; 24.5 5.83", "path_RPBE_strain_percent_and_stress_GPa": "0.0 0.0; 1.4 0.95; 3.5 2.34; 7.0 4.27; 10.5 5.39; 14.0 5.7; 17.5 5.86; 21.0 5.86; 24.5 5.1", "at_the_highest_stress_r2SCAN": {"space_group": "P2_1/c (14)", "stresses_xx_yy_zz_yz_xz_xy_GPa_tension_positive": [-0.01, 0.01, 0.0, 0.0, 6.95, 0.0], "bonds_in_the_cell_with_their_lengths_unstrained_and_here_ang": ["2 Ni–Ni: 2.63 to 3.09", "4 Ni–Si: 2.55 to 2.85", "4 Ni–Ni: 2.54 to 2.72", "4 Ni–Si: 2.32 to 2.38", "4 Ni–Si: 2.30 to 2.35", "4 Ni–Ni: 2.69 to 2.73", "4 Ni–Si: 2.32 to 2.34", "7 more sets", "4 Ni–Si: 2.55 to 2.44", "2 Ni–Ni: 2.63 to 2.51", "4 Ni–Ni: 2.69 to 2.54"], "structure": {"cell_ang": [[4.911, 0.0, 0.0], [0.485, 0.0, 3.788], [0.0, -6.898, 0.0]], "atoms_ang": ["Ni 0.225 -4.924 0.857", "Ni 2.715 -1.475 2.931", "Ni 5.171 -1.973 2.931", "Ni 2.681 -5.422 0.857", "Ni 1.037 -0.466 1.044", "Ni 1.903 -3.915 2.744", "Ni 4.359 -6.432 2.744", "Ni 3.492 -2.983 1.044", "Si 3.615 -0.696 0.918", "Si 4.236 -4.144 2.870", "Si 1.781 -6.202 2.870", "Si 1.160 -2.753 0.918"]}}, "run_times": ["r²SCAN relaxation of the crystal, in VASP (12 atoms): 2,844 s on 32 vCPUs (AMD EPYC).", "r²SCAN relaxations along the path, in VASP, 12 runs (12 atoms): 1,542 to 7,127 s each on 32 vCPUs (AMD EPYC, Intel Xeon).", "r²SCAN single point at the peak, and a trial of moments, in VASP (12 atoms): 1,902 s on 32 vCPUs (AMD EPYC).", "r²SCAN phonons and stiffness of the unstrained crystal, in VASP (24 atoms): 25,681 s on 32 vCPUs (AMD EPYC).", "r²SCAN phonons and stiffness of the strained crystal, in VASP (12 atoms): 13,574 s on 32 vCPUs (AMD EPYC).", "PBEsol relaxation of the crystal, in VASP (12 atoms): 1,533 s on 32 vCPUs (AMD EPYC).", "PBEsol relaxations along the path, in VASP, 5 runs (12 atoms): 2,044 to 3,241 s each on 32 vCPUs (AMD EPYC).", "RPBE relaxation of the crystal, in VASP (12 atoms): 1,267 s on 32 vCPUs (AMD EPYC).", "RPBE relaxations along the path, in VASP, 6 runs (12 atoms): 1,285 to 3,623 s each on 32 vCPUs (AMD EPYC, Intel Xeon)."]}